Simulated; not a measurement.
{"series": "OsAl (CsCl type) with any excess held in solution", "what_changes": "the composition", "about": "These values are gathered from the members' own records, and the series may have further members that aren't given here. A pair of members is compared in the methods that have both. The methods disagree on it if two put it in opposite orders, each by more than any stated margin, and it's otherwise too close to tell if one is within that margin. Signs are counted likewise. A percentage is null where the mean size is within the margin. Agreement between methods doesn't show that they're right.", "quantities": [{"quantity": "the activation energy for carrying Al through the bulk, in the direction where it's least, in eV", "methods_and_checks": ["Plane-wave DFT, on the structures of each member's meta-GGA, which began from a learned potential's search. PBEsol and RPBE are single points. An activation energy is the slope of the net transport's Arrhenius plot at 300 °C, with dilute defects in equilibrium, and includes their formation. In a compound a tracer's can be lower. This method missed its lab check. The main method differed from the measured values of 12 energies of vacancies' formation and migration by 12% on average; 5 elements' activation energies of self-diffusion by 3% on average; 5 elements' diffusion coefficients at high temperatures by a factor of 6.9 on average (all too low); 7 tracers' activation energies in compounds by 27% on average (5 too high); and 4 tracers' diffusion coefficients in compounds by a factor of 110 on average (all too low). Those are in Al, Co, Cu, Mo, MoSi2, Ni2Si, Ni3Al, NiAl, TiAl and W, and we found no firm value for Ru, Rh or Ir. Only the compounds' tracers were outside our limits. Compounds were taken as exactly stoichiometric, though a slight excess of one element can move their energies by more than these misses."], "members": [{"member": "0.2 at.% more Os", "note": "Among the single defects, which set the chemical potentials: The search found other magnetic states, lower by up to 0.22 eV in r²SCAN and 0.08 eV in RPBE. Their energies are used, but their structures weren't relaxed again. r²SCAN tends to overstate metals' magnetism.", "r²SCAN": 4.12, "PBEsol": 3.76, "RPBE": 3.5}, {"member": "stoichiometric", "note": "Among the single defects, which set the chemical potentials: The search found other magnetic states, lower by up to 0.22 eV in r²SCAN and 0.08 eV in RPBE. Their energies are used, but their structures weren't relaxed again. r²SCAN tends to overstate metals' magnetism.", "r²SCAN": 5.25, "PBEsol": 5.32, "RPBE": 4.85}, {"member": "0.2 at.% more Al", "note": "Among the single defects, which set the chemical potentials: The search found other magnetic states, lower by up to 0.22 eV in r²SCAN and 0.08 eV in RPBE. Their energies are used, but their structures weren't relaxed again. r²SCAN tends to overstate metals' magnetism.", "r²SCAN": 3.75, "PBEsol": 3.66, "RPBE": 3.31}], "agreement": {"margin": 0.05, "all methods": {"on_each_member's_sign": {"agree": 3, "disagree": 0}, "on_each_pair's_order": {"agree": 3, "disagree": 0}}, "PBEsol against r²SCAN": {"on_each_member's_sign": {"agree": 3, "disagree": 0}, "on_each_pair's_order": {"agree": 3, "disagree": 0}, "mean_difference": -0.127, "mean_absolute_difference_as_percent_of_the_mean_size": 4.0, "mean_absolute_difference_in_changes_between_members_as_percent_of_their_mean_size": 28.7}, "RPBE against r²SCAN": {"on_each_member's_sign": {"agree": 3, "disagree": 0}, "on_each_pair's_order": {"agree": 3, "disagree": 0}, "mean_difference": -0.487, "mean_absolute_difference_as_percent_of_the_mean_size": 11.1, "mean_absolute_difference_in_changes_between_members_as_percent_of_their_mean_size": 14.7}}}, {"quantity": "the activation energy for carrying Os through the bulk, in the direction where it's least, in eV", "methods_and_checks": ["Plane-wave DFT, on the structures of each member's meta-GGA, which began from a learned potential's search. PBEsol and RPBE are single points. An activation energy is the slope of the net transport's Arrhenius plot at 300 °C, with dilute defects in equilibrium, and includes their formation. In a compound a tracer's can be lower. This method missed its lab check. The main method differed from the measured values of 12 energies of vacancies' formation and migration by 12% on average; 5 elements' activation energies of self-diffusion by 3% on average; 5 elements' diffusion coefficients at high temperatures by a factor of 6.9 on average (all too low); 7 tracers' activation energies in compounds by 27% on average (5 too high); and 4 tracers' diffusion coefficients in compounds by a factor of 110 on average (all too low). Those are in Al, Co, Cu, Mo, MoSi2, Ni2Si, Ni3Al, NiAl, TiAl and W, and we found no firm value for Ru, Rh or Ir. Only the compounds' tracers were outside our limits. Compounds were taken as exactly stoichiometric, though a slight excess of one element can move their energies by more than these misses."], "members": [{"member": "0.2 at.% more Os", "note": "Among the single defects, which set the chemical potentials: The search found other magnetic states, lower by up to 0.22 eV in r²SCAN and 0.08 eV in RPBE. Their energies are used, but their structures weren't relaxed again. r²SCAN tends to overstate metals' magnetism.", "r²SCAN": 4.78, "PBEsol": 3.76, "RPBE": 3.52}, {"member": "stoichiometric", "note": "Among the single defects, which set the chemical potentials: The search found other magnetic states, lower by up to 0.22 eV in r²SCAN and 0.08 eV in RPBE. Their energies are used, but their structures weren't relaxed again. r²SCAN tends to overstate metals' magnetism.", "r²SCAN": 4.35, "PBEsol": 4.5, "RPBE": 4.06}, {"member": "0.2 at.% more Al", "note": "Among the single defects, which set the chemical potentials: The search found other magnetic states, lower by up to 0.22 eV in r²SCAN and 0.08 eV in RPBE. Their energies are used, but their structures weren't relaxed again. r²SCAN tends to overstate metals' magnetism.", "r²SCAN": 3.77, "PBEsol": 3.66, "RPBE": 3.31}], "agreement": {"margin": 0.05, "all methods": {"on_each_member's_sign": {"agree": 3, "disagree": 0}, "on_each_pair's_order": {"agree": 2, "disagree": 1}}, "PBEsol against r²SCAN": {"on_each_member's_sign": {"agree": 3, "disagree": 0}, "on_each_pair's_order": {"agree": 2, "disagree": 1}, "mean_difference": -0.327, "mean_absolute_difference_as_percent_of_the_mean_size": 9.9, "mean_absolute_difference_in_changes_between_members_as_percent_of_their_mean_size": 115.8}, "RPBE against r²SCAN": {"on_each_member's_sign": {"agree": 3, "disagree": 0}, "on_each_pair's_order": {"agree": 2, "disagree": 1}, "mean_difference": -0.67, "mean_absolute_difference_as_percent_of_the_mean_size": 15.6, "mean_absolute_difference_in_changes_between_members_as_percent_of_their_mean_size": 96.0}}}, {"quantity": "the activation energy for carrying whole formula units through the bulk, in the direction where it's least, in eV", "methods_and_checks": ["Plane-wave DFT, on the structures of each member's meta-GGA, which began from a learned potential's search. PBEsol and RPBE are single points. An activation energy is the slope of the net transport's Arrhenius plot at 300 °C, with dilute defects in equilibrium, and includes their formation. In a compound a tracer's can be lower. This method missed its lab check. The main method differed from the measured values of 12 energies of vacancies' formation and migration by 12% on average; 5 elements' activation energies of self-diffusion by 3% on average; 5 elements' diffusion coefficients at high temperatures by a factor of 6.9 on average (all too low); 7 tracers' activation energies in compounds by 27% on average (5 too high); and 4 tracers' diffusion coefficients in compounds by a factor of 110 on average (all too low). Those are in Al, Co, Cu, Mo, MoSi2, Ni2Si, Ni3Al, NiAl, TiAl and W, and we found no firm value for Ru, Rh or Ir. Only the compounds' tracers were outside our limits. Compounds were taken as exactly stoichiometric, though a slight excess of one element can move their energies by more than these misses."], "members": [{"member": "0.2 at.% more Os", "note": "Among the single defects, which set the chemical potentials: The search found other magnetic states, lower by up to 0.22 eV in r²SCAN and 0.08 eV in RPBE. Their energies are used, but their structures weren't relaxed again. r²SCAN tends to overstate metals' magnetism.", "r²SCAN": 4.47, "PBEsol": 4.95, "RPBE": 4.56}, {"member": "stoichiometric", "note": "Among the single defects, which set the chemical potentials: The search found other magnetic states, lower by up to 0.22 eV in r²SCAN and 0.08 eV in RPBE. Their energies are used, but their structures weren't relaxed again. r²SCAN tends to overstate metals' magnetism.", "r²SCAN": 5.25, "PBEsol": 5.32, "RPBE": 4.85}, {"member": "0.2 at.% more Al", "note": "Among the single defects, which set the chemical potentials: The search found other magnetic states, lower by up to 0.22 eV in r²SCAN and 0.08 eV in RPBE. Their energies are used, but their structures weren't relaxed again. r²SCAN tends to overstate metals' magnetism.", "r²SCAN": 3.84, "PBEsol": 3.94, "RPBE": 3.55}], "agreement": {"margin": 0.05, "all methods": {"on_each_member's_sign": {"agree": 3, "disagree": 0}, "on_each_pair's_order": {"agree": 3, "disagree": 0}}, "PBEsol against r²SCAN": {"on_each_member's_sign": {"agree": 3, "disagree": 0}, "on_each_pair's_order": {"agree": 3, "disagree": 0}, "mean_difference": 0.217, "mean_absolute_difference_as_percent_of_the_mean_size": 4.8, "mean_absolute_difference_in_changes_between_members_as_percent_of_their_mean_size": 29.1}, "RPBE against r²SCAN": {"on_each_member's_sign": {"agree": 3, "disagree": 0}, "on_each_pair's_order": {"agree": 3, "disagree": 0}, "mean_difference": -0.2, "mean_absolute_difference_as_percent_of_the_mean_size": 5.8, "mean_absolute_difference_in_changes_between_members_as_percent_of_their_mean_size": 34.8}}}]}